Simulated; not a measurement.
{"material": "Pnma LaGaO₃(100) on F-43m BP(110)", "family": "junctions of semiconductors and insulators", "design": {"substrate": "BP", "film": "LaGaO3", "fit": 1}, "method": "One abrupt interface between two stoichiometric slabs in vacuum, at 0 K, with the film strained to the substrate. Indices are on the axes of each space group's standard setting. Each crystal was relaxed beforehand in r²SCAN+rVV10 in VASP. The learned potential PET-MAD ranked its faces and endings, and with D3 chose the arrangement, and but for magnetic metals and some other magnets set the film's thinning and inner displacements and each slab's far face, which DFT holds as they are. r²SCAN+rVV10 in our DFT code (PAW, 480 eV, dipole correction) relaxed up to 6 Å on each side of the interface, and the same atoms of each slab alone, for up to three pairs of endings. The values are those of the pair with the highest work of separation less the cost of its two cuts, which is the potential's less what the bare slabs gain in DFT. Band edges are those of the unstrained bulk crystals in HSE06, plus any spin–orbit shift from r²SCAN in VASP, lined up by the atoms' potentials in each slab's middle, and followed to the interface along any field there.", "check_against_measurements": {"summary": "The valence offsets were compared with published measurements on 103 pairs, whatever face was measured, and the conduction offsets on 40, many of them derived from measured gaps. They were 0.91 and 0.93 eV off (root mean square). Half of the valence offsets were within 0.38 eV, but 19 missed by over 1 eV, and the worst by 3.9 eV. Sorted afterwards, those with a face that is said to be made neutral by a partly filled plane, or with a warning of a field, did no better than predicting no change, and those with a gap of over 6 eV were about 1.2 eV off. The work and the dipole are unchecked. About a fifth of the library was added after this comparison: most of its magnets, ordered alloys and semimetals, every crystal of over 24 atoms, and those with Pr, Nd or a noble gas.", "properties": {"valence offset": {"bar": "missed, with a mean error in a change of 0.92 eV, against a bar of 0.35 and 1.76 for predicting no change", "least_change_taken_as_resolved": "0.95 eV"}, "conduction offset": {"bar": "missed, with a mean error in a change of 0.70 eV, against a bar of 0.35 and 1.42 for predicting no change", "least_change_taken_as_resolved": "0.95 eV"}}}, "known_limit": "Our DFT code often warns that a k-mesh, which is shifted off Γ, lacks the crystal's symmetry. For 107 bulk crystals with that warning, the HSE06 gaps were within 0.1 eV of VASP's. Its effect on the slabs is untested.", "warnings": ["Nothing tests how far the two crystals would react in time, or whether this interface could be grown. Other faces, endings or oxygen contents can give very different values."], "caution": "Some of these results are doubtful; see the notes after them.", "substrate": {"formula": "BP", "space_group": "F-43m", "lattice_lengths_A": [4.527, 4.527, 4.527], "face": "(110)", "cells_in_the_ending": 1, "outer_planes_before_relaxing": "BP, BP at 1.6 Å", "on_the_relaxed_bare_face": "each element's outermost atom lies at a depth of 0.0 Å for P and 0.5 Å for B", "hse06_gap_eV": 1.95, "r2scan_rvv10_gap_without_spin_orbit_coupling_eV": 1.38, "spin_orbit_coupling_included": false, "bare_ionisation_energy_eV": 6.09, "bare_electron_affinity_eV": 4.14}, "film": {"formula": "LaGaO3", "space_group": "Pnma", "lattice_lengths_A": [5.491, 7.771, 5.51], "face": "(100)", "cells_in_the_ending": 1, "outer_planes_before_relaxing": "O₂, La₂Ga₂O₂ at 1.2 Å, O₄ at 2.6 Å (the cut goes through a plane of O₄, and leaves it partly filled, with O₂)", "on_the_relaxed_bare_face": "each element's outermost atom lies at a depth of 0.0 Å for O, 0.8 Å for La and 1.0 Å for Ga", "note": "The lattice lengths are the unstrained crystal's, and the bare levels the strained film's.", "hse06_gap_eV": 5.5, "r2scan_rvv10_gap_without_spin_orbit_coupling_eV": 4.46, "spin_orbit_coupling_included": true, "bare_ionisation_energy_eV": 7.49, "bare_electron_affinity_eV": 1.98}, "fit": "1 cell of LaGaO₃(100) on 3 of BP(110), with [001] along [1-1-2], in 43.5 Å² and 154 atoms; the film is strained by +0.9% and +0.6% in the plane and −0.5% along its normal", "values": {"valence_offset_eV": -2.98, "conduction_offset_eV": 0.57, "work_of_separation_J_per_m2": 2.11, "shortest_distance_across_A": 1.46, "interface_dipole_eV": -1.58, "alignment": "straddling (type I), with the lower conduction edge in BP and the higher valence edge in BP"}, "standard_errors": {"work_of_separation_J_per_m2": 0.01, "valence_offset_eV": 0.05, "conduction_offset_eV": 0.05, "interface_dipole_eV": 0.1}, "definitions": {"valence_offset_eV": "The film's valence edge less the substrate's.", "conduction_offset_eV": "The film's conduction edge less the substrate's.", "work_of_separation_J_per_m2": "The energy to part the interface into two relaxed slabs, with the film still strained.", "shortest_distance_across_A": "The shortest distance between an atom of the substrate and one of the film.", "interface_dipole_eV": "How far joining raises the film's levels against the substrate's, from where a common vacuum level puts them.", "standard_errors": "Rough allowances for tied endings, a field in a slab, charge in r²SCAN's bands or a semimetal's gap on the k-mesh. They aren't statistical, and leave out the method's own error."}, "search": ["the learned potential PET-MAD, with D3's dispersion, relaxed 48 placings of 2 pairs of endings, and has a work of separation of 2.19 J/m² for this one", "BP ends, before relaxing and in one cell of its face, in BP, BP at 1.6 Å", "LaGaO₃ ends, before relaxing and in one cell of its face, in O₂, La₂Ga₂O₂ at 1.2 Å, O₄ at 2.6 Å (the cut goes through a plane of O₄, and leaves it partly filled, with O₂)"], "other_endings": ["in the same DFT with LaGaO₃ ending in O₂, La₂Ga₂O₂ at 1.5 Å, O₄ at 2.9 Å (the cut goes through a plane of O₄, and leaves it partly filled, with O₂), which ranks 0.01 J/m² behind: valence offset −2.89 eV, conduction offset +0.67 eV, dipole −1.39 eV and work of separation 2.14 J/m², with a bare ionisation energy of 7.59 eV for LaGaO₃ and O–B nearest across (its joined cell's furthest atom, of O, moved 0.89 Å)", "another pair of endings ties with the first, in this ranking or in the potential's alone, so its values could have come first"], "bonding": "shortest distance across 1.46 Å (O–B, the film's atom first); contacts within 1.17 times their covalent radii and 0.7 Å of both atoms' shortest: O–B 4.6 per nm² at 1.46–1.47 Å, Ga–P 2.3 per nm² at 2.55 Å, La–P 2.3 per nm² at 2.84 Å", "structure": {"cell_A": [[3.201, 4.527, 0.0], [-6.402, 4.527, 0.0], [0.0, 0.0, 56.0]], "symbols": "B P B P B P B P B P B P B P B P B P B P B P B P B P B P B P B P B P B P B P B P B P B P B P B P B P B P B P B P B P B P B P B P B P B P B P B P B P B P B P B P B P B P O O La O Ga Ga O La O O O O La O Ga Ga O La O O O O La O Ga Ga O La O O O O La O Ga Ga O La O O O O La O Ga Ga O La O O O O La O Ga Ga O La O O O O La O Ga Ga O La O O", "substrate_atoms": 84, "positions_from_the_learned_potential_A": [[-1.6, 6.56, 8.08], [-3.2, 5.61, 7.61], [-3.2, 4.53, 9.33], [-4.8, 3.43, 9.35], [-1.6, 6.79, 10.96], [-3.2, 5.66, 10.95], [-3.2, 4.53, 12.55], [-1.6, 7.92, 12.55], [-1.6, 6.79, 14.15], [-3.2, 5.66, 14.15], [-3.2, 4.53, 15.75], [-4.8, 3.4, 15.75], [-1.6, 6.79, 17.35], [-3.2, 5.66, 17.35], [-3.2, 4.53, 18.95], [-4.8, 3.4, 18.95], [-1.6, 6.79, 20.55], [-3.2, 5.66, 20.55], [-3.2, 4.53, 22.16], [-4.8, 3.4, 22.16], [-1.6, 6.79, 23.76], [-3.2, 5.65, 23.75], [-3.2, 4.51, 25.35], [-1.61, 7.91, 25.36], [-1.62, 6.76, 26.94], [-3.21, 5.63, 26.94], [-3.31, 4.57, 28.63], [-1.63, 7.85, 28.6], [-4.8, 6.56, 8.08], [0.0, 1.09, 7.61], [0.0, 0.0, 9.33], [1.6, 3.43, 9.35], [-4.8, 6.79, 10.96], [0.0, 1.13, 10.95], [0.0, 0.0, 12.55], [1.6, 3.4, 12.55], [1.6, 2.26, 14.15], [-0.0, 1.13, 14.15], [0.0, 0.0, 15.75], [1.6, 3.4, 15.75], [1.6, 2.26, 17.35], [-0.0, 1.13, 17.35], [0.0, 0.0, 18.95], [1.6, 3.4, 18.95], [1.6, 2.26, 20.55], [-0.0, 1.13, 20.55], [0.0, 0.0, 22.16], [1.6, 3.4, 22.16], [-4.8, 6.79, 23.73], [-0.0, 1.14, 23.75], [3.19, 4.53, 25.34], [1.6, 3.39, 25.31], [-4.78, 6.75, 26.85], [-0.0, 1.19, 26.94], [-3.18, 8.83, 28.18], [1.61, 3.39, 28.36], [-1.6, 2.03, 8.08], [0.0, 5.61, 7.61], [0.0, 4.53, 9.33], [-1.6, 3.43, 9.35], [-1.6, 2.26, 10.96], [0.0, 5.66, 10.95], [-0.0, 4.53, 12.55], [-1.6, 3.4, 12.55], [-1.6, 2.26, 14.15], [-0.0, 5.66, 14.15], [-0.0, 4.53, 15.75], [-1.6, 3.4, 15.75], [-1.6, 2.26, 17.35], [-0.0, 5.66, 17.35], [-0.0, 4.53, 18.95], [-1.6, 3.4, 18.95], [-1.6, 2.26, 20.55], [-0.0, 5.66, 20.55], [-0.0, 4.53, 22.16], [-1.6, 3.4, 22.16], [-1.6, 2.27, 23.77], [0.0, 5.66, 23.76], [0.01, 4.54, 25.38], [-1.59, 3.41, 25.38], [-1.61, 2.31, 27.03], [0.0, 5.69, 26.99], [0.08, 4.57, 28.6], [-1.59, 3.44, 28.69], [0.67, 5.27, 48.39], [-2.68, 7.63, 48.39], [-1.51, 5.74, 47.55], [0.23, 1.4, 47.51], [-4.96, 4.39, 47.35], [-1.63, 2.03, 47.35], [-3.33, 3.17, 47.33], [1.62, 3.38, 47.34], [-0.9, 3.59, 46.33], [-3.73, 5.59, 46.32], [1.13, 5.6, 45.76], [-2.52, 8.18, 45.76], [-3.17, 3.39, 44.85], [1.38, 3.03, 44.7], [-3.23, 6.72, 44.7], [-0.01, 4.45, 44.7], [-1.42, 5.87, 44.72], [-0.02, 1.06, 44.51], [-1.12, 3.38, 43.47], [-3.86, 5.31, 43.47], [0.92, 5.31, 43.15], [-2.73, 7.88, 43.15], [-1.63, 5.57, 42.06], [0.21, 1.36, 41.99], [-4.82, 4.46, 41.94], [-1.62, 2.19, 41.94], [-3.44, 3.03, 41.89], [1.6, 3.35, 41.83], [-0.95, 3.6, 40.73], [-3.7, 5.56, 40.73], [1.1, 5.56, 40.42], [-2.55, 8.13, 40.42], [-3.2, 3.35, 39.32], [1.36, 3.03, 39.26], [-3.22, 6.72, 39.21], [-0.01, 4.46, 39.21], [-1.4, 5.89, 39.16], [-0.03, 1.04, 39.1], [-1.13, 3.36, 38.0], [-3.88, 5.31, 38.0], [0.92, 5.31, 37.69], [-2.73, 7.88, 37.69], [-1.63, 5.57, 36.59], [0.21, 1.36, 36.52], [-4.82, 4.46, 36.48], [-1.62, 2.19, 36.48], [-3.44, 3.03, 36.43], [1.6, 3.35, 36.36], [-1.0, 3.54, 35.16], [-3.69, 5.57, 35.27], [1.05, 5.52, 35.03], [-2.53, 8.15, 34.92], [-3.17, 3.35, 33.81], [1.39, 3.07, 33.82], [-3.22, 6.73, 33.78], [-0.02, 4.5, 33.76], [-1.44, 5.87, 33.7], [-0.07, 1.06, 33.64], [-0.89, 3.47, 32.28], [-4.02, 5.4, 32.56], [1.04, 5.46, 32.38], [-2.76, 7.83, 32.14], [-1.64, 5.66, 31.18], [0.11, 1.22, 30.98], [-4.78, 4.45, 31.05], [-1.73, 2.14, 30.82], [-3.41, 3.05, 31.39], [1.42, 3.3, 31.2], [0.35, 5.21, 29.89], [-3.59, 5.37, 29.82]], "relaxed_positions_A": [[-1.6, 6.56, 8.08], [-3.2, 5.61, 7.61], [-3.2, 4.53, 9.33], [-4.8, 3.43, 9.35], [-1.6, 6.79, 10.96], [-3.2, 5.66, 10.95], [-3.2, 4.53, 12.55], [-1.6, 7.92, 12.55], [-1.6, 6.79, 14.15], [-3.2, 5.66, 14.15], [-3.2, 4.53, 15.75], [-4.8, 3.4, 15.75], [-1.6, 6.79, 17.35], [-3.2, 5.66, 17.35], [-3.2, 4.53, 18.95], [-4.8, 3.4, 18.95], [-1.6, 6.79, 20.55], [-3.2, 5.66, 20.55], [-3.2, 4.53, 22.16], [-4.8, 3.4, 22.16], [-1.6, 6.79, 23.76], [-3.2, 5.65, 23.76], [-3.2, 4.51, 25.36], [-1.61, 7.92, 25.37], [-1.62, 6.75, 26.95], [-3.2, 5.62, 26.97], [-3.3, 4.57, 28.66], [-1.63, 7.87, 28.6], [-4.8, 6.56, 8.08], [0.0, 1.09, 7.61], [0.0, 0.0, 9.33], [1.6, 3.43, 9.35], [-4.8, 6.79, 10.96], [0.0, 1.13, 10.95], [0.0, 0.0, 12.55], [1.6, 3.4, 12.55], [1.6, 2.26, 14.15], [0.0, 1.13, 14.15], [0.0, 0.0, 15.75], [1.6, 3.4, 15.75], [1.6, 2.26, 17.35], [0.0, 1.13, 17.35], [0.0, 0.0, 18.95], [1.6, 3.4, 18.95], [1.6, 2.26, 20.55], [0.0, 1.13, 20.55], [0.0, 0.0, 22.16], [1.6, 3.4, 22.16], [-4.8, 6.79, 23.73], [0.0, 1.14, 23.75], [3.19, 4.52, 25.34], [1.6, 3.39, 25.32], [-4.77, 6.74, 26.86], [-0.01, 1.2, 26.94], [-3.18, 8.84, 28.16], [1.62, 3.36, 28.39], [-1.6, 2.03, 8.08], [0.0, 5.61, 7.61], [0.0, 4.53, 9.33], [-1.6, 3.43, 9.35], [-1.6, 2.26, 10.96], [0.0, 5.66, 10.95], [0.0, 4.53, 12.55], [-1.6, 3.4, 12.55], [-1.6, 2.26, 14.15], [0.0, 5.66, 14.15], [0.0, 4.53, 15.75], [-1.6, 3.4, 15.75], [-1.6, 2.26, 17.35], [0.0, 5.66, 17.35], [0.0, 4.53, 18.95], [-1.6, 3.4, 18.95], [-1.6, 2.26, 20.55], [0.0, 5.66, 20.55], [0.0, 4.53, 22.16], [-1.6, 3.4, 22.16], [-1.6, 2.27, 23.77], [0.0, 5.66, 23.77], [0.01, 4.54, 25.38], [-1.6, 3.41, 25.39], [-1.61, 2.31, 27.03], [0.0, 5.68, 27.0], [0.1, 4.56, 28.6], [-1.57, 3.42, 28.71], [0.7, 5.19, 48.43], [-2.64, 7.55, 48.42], [-1.48, 5.66, 47.58], [0.26, 1.32, 47.54], [-4.93, 4.31, 47.38], [-1.59, 1.95, 47.38], [-3.29, 3.09, 47.36], [1.66, 3.3, 47.38], [-0.87, 3.51, 46.36], [-3.7, 5.51, 46.36], [1.17, 5.52, 45.8], [-2.48, 8.1, 45.8], [-3.13, 3.32, 44.88], [1.41, 2.95, 44.74], [-3.19, 6.65, 44.73], [0.03, 4.37, 44.73], [-1.38, 5.79, 44.76], [0.02, 0.98, 44.54], [-1.09, 3.3, 43.5], [-3.82, 5.24, 43.5], [0.96, 5.23, 43.19], [-2.7, 7.81, 43.19], [-1.59, 5.49, 42.09], [0.24, 1.28, 42.02], [-4.78, 4.38, 41.97], [-1.58, 2.12, 41.98], [-3.4, 2.95, 41.92], [1.63, 3.27, 41.86], [-0.92, 3.52, 40.76], [-3.67, 5.48, 40.76], [1.14, 5.48, 40.46], [-2.52, 8.05, 40.46], [-3.17, 3.27, 39.36], [1.4, 2.95, 39.29], [-3.18, 6.64, 39.24], [0.02, 4.38, 39.24], [-1.36, 5.81, 39.19], [0.01, 0.96, 39.13], [-1.1, 3.28, 38.03], [-3.84, 5.24, 38.03], [0.96, 5.23, 37.72], [-2.7, 7.81, 37.72], [-1.59, 5.49, 36.62], [0.24, 1.28, 36.56], [-4.78, 4.38, 36.51], [-1.58, 2.12, 36.51], [-3.4, 2.95, 36.46], [1.63, 3.27, 36.4], [-0.96, 3.48, 35.21], [-3.65, 5.49, 35.32], [1.09, 5.44, 35.07], [-2.5, 8.08, 34.96], [-3.13, 3.26, 33.84], [1.42, 2.98, 33.88], [-3.19, 6.65, 33.82], [0.02, 4.42, 33.79], [-1.4, 5.8, 33.74], [-0.03, 0.98, 33.67], [-0.86, 3.38, 32.34], [-3.99, 5.32, 32.6], [1.08, 5.36, 32.42], [-2.74, 7.76, 32.19], [-1.6, 5.56, 31.21], [0.14, 1.14, 31.01], [-4.75, 4.36, 31.08], [-1.71, 2.05, 30.85], [-3.37, 2.98, 31.42], [1.46, 3.17, 31.22], [0.37, 5.18, 29.9], [-3.57, 5.35, 29.87]], "largest_force_eV_per_A": 0.03}, "notes_on_the_results": {"warnings": ["LaGaO₃'s bare levels, and so the dipole, are those of its partly filled plane, and may be far from a real surface's. So may the line-up, where the crystals hardly bond.", "The joined cell has rearranged, moving an atom of O in LaGaO₃ by 2.1 Å, and another search could end elsewhere."]}, "run_times": ["structure search with the learned potential PET-MAD and D3 (154 atoms): 597 s on 16 vCPUs (AMD EPYC).", "r²SCAN+rVV10 potentials and edges of a bulk crystal in our DFT code, 2 runs (2 to 20 atoms): 6 s each on 16 vCPUs (AMD EPYC, Intel Xeon).", "HSE06 band edges of a bulk crystal in our DFT code (2 atoms): 7 s on 16 vCPUs (Intel Xeon).", "HSE06 band edges of a bulk crystal in our DFT code (20 atoms): 12 s on 60 vCPUs (AMD EPYC).", "r²SCAN+rVV10 relaxation of a slab in our DFT code, 5 runs (70 to 154 atoms): 52 to 550 s each on 16 vCPUs (AMD EPYC, Intel Xeon).", "r²SCAN+rVV10 single point of a slab in our DFT code, 5 runs (70 to 154 atoms): 35 to 152 s each on 16 vCPUs (AMD EPYC)."]}